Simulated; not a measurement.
{"formula": "NaCeP2S6", "space_group": "P-1", "property": "Bader charges", "method": {"name": "r²SCAN, with Bader's analysis of the density", "program": "our DFT code", "known_error": "In our tests on over 100 crystals, our DFT code's and VASP's mean charges of an element differed by 0.01 e in the median, and by about 0.3 e at most, in perchlorates, where our DFT code's match a calculation with all the electrons."}, "notes": ["Sites are numbered by element in the order of the structure's list, and are given only where an element's atoms differ by 0.05 e or more.", "A Bader charge is not an oxidation state: in a salt it's usually smaller, and in an alloy it also counts how the atoms share the space.", "Our own script averages the atoms' charges, and gives any maximum of the density on a bond between two like atoms of a non-metal or metalloid to those atoms.", "The remaining notes are on the crystal's structure and ground state.", "r²SCAN leaves the 4f electron of trivalent Ce at the Fermi level, which can make an insulator a metal. A partly filled 4f shell has several states in r²SCAN, and a calculation can end in one that is up to 0.1 eV per atom above the lowest.", "r²SCAN can choose the wrong magnetic order, or give one to a crystal that really has none."], "caution": "The crystal's structure or ground state is in some doubt; see the notes after the results.", "structure": {"cell": {"a": 7.051, "b": 7.322, "c": 9.31, "alpha": 87.42, "beta": 87.11, "gamma": 87.46}, "sites": [["Na", "2i", 0.0231, 0.0974, 0.2204], ["Ce", "2i", 0.4848, 0.6159, 0.25], ["P", "2i", 0.1423, 0.5399, 0.5324], ["P", "2i", 0.4362, 0.8935, 0.9373], ["S", "2i", 0.1272, 0.5369, 0.75], ["S", "2i", 0.1909, 0.7856, 0.4362], ["S", "2i", 0.2086, 0.8063, 0.0587], ["S", "2i", 0.3269, 0.3379, 0.4604], ["S", "2i", 0.3557, 0.3099, 0.0628], ["S", "2i", 0.3764, 0.0093, 0.7442]], "relaxed_in": "r²SCAN", "starting_structure": "a guess, made by putting other elements into another crystal's structure, and relaxing or resizing it with learned potentials"}, "values": {"mean_charges_e": {"Na": 0.89, "Ce": 1.94, "P": 1.36, "S": -0.92}, "charges_of_unlike_sites_e": {"S1": -0.92, "S2": -0.95, "S3": -0.94, "S4": -0.89, "S5": -0.94, "S6": -0.92}, "mean_basin_volumes_Å3": {"Na": 10.6, "Ce": 20.2, "P": 10.7, "S": 31.2}}, "ground_state": {"method": "r²SCAN", "program": "our DFT code", "energy_above_hull_meV_per_atom": 0, "magnetic_order": "ferromagnetic", "kind_of_order_is_decided_in_this_method": false}, "notes_on_the_results": {"notes": ["The remaining notes are on the crystal's structure and ground state.", "The magnetic order is undecided, since the lowest states are too close to rank with confidence.", "The gap depends on the order: in r²SCAN and on the same k-points, another state, with opposed spins and no net moment, has a gap that is 0.06 eV wider.", "Beside the open 4f shell of trivalent Ce, the gap in r²SCAN usually opens at the 4f levels, and one of this size was typically a third of HSE06's in our tests."]}, "run_times": {"this_property": ["Our DFT code, r²SCAN single point with Bader charges (20 atoms, 80 k-points, spin-polarised): 5.1 min on 16 vCPUs (Intel Xeon)."]}}